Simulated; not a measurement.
{"formula": "Ti2CuBi3", "space_group": "P-4m2", "property": "magnetic ground state among collinear orders", "method": {"name": "r²SCAN", "program": "dft", "known_error": "On metals with no moment on V to Ni or in an f shell in our tests, it told rightly whether a magnet has a net moment or is an antiferromagnet in 4 of 7, gave moments to 7 of 18 that have no magnetic order, and made weak magnets' moments several times too large. Its competing phases and elements may have used any of our builds. Put on one zero, their energies agreed within 0.13 meV per atom in nine of ten, but about one magnetic run in fifty ended in another state."}, "notes": ["The moments are spins alone, and a site's is that within a sphere whose radius is about 0.4 of its atom's shortest bond.", "The values with spin–orbit coupling rest on a further run, with no atom moved and the spins started along c. All the others leave it out.", "The polarisation is averaged over about 0.1 eV."], "caution": "Some of these results are doubtful; see the notes after them.", "values": {"magnetic_order": "ferromagnetic", "kind_of_order_is_decided_in_this_method": false, "net_moment_μB_per_formula_unit": 0.85, "magnetisation_T": 0.077, "site_moments_μB": {"Ti": 0.35}, "spin_polarisation_at_fermi_level_percent": 4, "with_spin_orbit": {"sizes_of_spin_moments_μB": {"Ti": 0.44}, "net_spin_moment_μB_per_formula_unit": 1.09}, "without_it_on_the_same_k_points": {"sizes_of_spin_moments_μB": {"Ti": 0.49}, "net_spin_moment_μB_per_formula_unit": 1.21}, "list_of_orders": [{"order": "parallel spins", "energy_meV_per_magnetic_atom": 0}, {"order": "spins opposed in none of the Ti–Ti pairs at 3.91 Å and all at 4.92 Å", "energy_meV_per_magnetic_atom": 0.3}, {"order": "spins opposed in half of the Ti–Ti pairs at 3.91 Å (0.5 μB on only half of the Ti)", "energy_meV_per_magnetic_atom": 2.3}, {"order": "no moments", "energy_meV_per_magnetic_atom": 6.9}]}, "structure": {"cell": {"a": 3.91, "c": 8.504}, "sites": [["Ti", "2g", 0, 0.5, 0.2605], ["Cu", "1a", 0, 0, 0], ["Bi", "1b", 0.5, 0.5, 0], ["Bi", "2g", 0, 0.5, 0.6296]], "relaxed_in": "r²SCAN", "starting_structure": "a guess, made by putting other elements into a known structure and scaling its cell"}, "ground_state": {"method": "r²SCAN", "program": "dft", "energy_above_hull_meV_per_atom": 124}, "notes_on_the_results": {"notes": ["By their coarse meshes of k-points, the list's energies can be several meV off.", "The magnetic order is undecided, since the lowest states are too close to rank with confidence. One of them has opposed spins and no net moment, and the values are for another. DFT often gives a metal weak moments that the real one lacks, so this one's may not be real.", "No state is clearly lower than this one, of those found from seven collinear starts. The list's distances and energies, per Ti, are from rougher runs with fewer k-points, on the structure relaxed from parallel spins. With the full k-points, and relaxed only where that promised a gain, the best other state lies 0.2 meV per Ti lower. That is so slight that parallel spins are shown by convention.", "Its states at the Fermi level have no value with spin–orbit coupling, since the ground state and the further runs with it and without it don't all have the same net moment, which may or may not be the coupling's doing."]}}